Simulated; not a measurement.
{"material": "Pm-3m PrHg(110) on R-3m RbTbSe₂(10-14)", "family": "metals on semiconductors and insulators", "design": {"substrate": "RbTbSe2", "film": "PrHg", "fit": 1}, "method": "One abrupt interface between two stoichiometric slabs in vacuum, at 0 K, with the film strained to the substrate. Indices are on the axes of each space group's standard setting. Each crystal was relaxed beforehand in r²SCAN+rVV10 in VASP. The learned potential PET-MAD ranked its faces and endings, and with D3 chose the arrangement, and but for magnetic metals and some other magnets set the film's thinning and inner displacements and each slab's far face, which DFT holds as they are. r²SCAN+rVV10 in our DFT code (PAW, 480 eV, dipole correction) relaxed up to 6 Å on each side of the interface, and the same atoms of each slab alone, for up to three pairs of endings. The values are those of the pair with the highest work of separation less the cost of its two cuts, which is the potential's less what the bare slabs gain in DFT. Band edges are those of the unstrained bulk crystals in HSE06, plus any spin–orbit shift from r²SCAN in VASP, lined up by the atoms' potentials in each slab's middle, and followed to the interface along any field there.", "check_against_measurements": {"summary": "The barriers were compared with published measurements on 249 pairs, whatever face was measured and with a pair's two barriers related by its measured gap, and were 0.45 eV off for electrons and 0.53 for holes (root mean square), with the largest misses on wide gaps. Their differences between two substrates under one metal beat predicting none, though for electrons only narrowly without the gaps of over 5 eV, but those between two metals on one substrate didn't: they were 0.44 eV off against 0.38, though 70% of those measured at 0.2 eV or more had the right sign. The works were compared with those of 62 pairs, mostly from liquid drops on ceramics or glass and then raised by 28% (the median by which the solid metals' calculated surface energies exceed their liquids' measured surface tensions), and were 0.76 J/m² too high on average, most of all on nitrides, SiC and diamond, and their differences were worse than predicting none (1.04 against 0.54 J/m²). The dipole is unchecked. Where two metals' barriers were calculated to differ by 0.65 eV or more, the measured difference was typically a third of that, so a ranking of metals is the calculation's, and may not hold in real contacts. The 25 electron barriers that were calculated at 0.6 eV or less, with 1.5 eV or more for holes, were 0.5 eV too low on average. About a fifth of the library was added after this comparison: most of its magnets, ordered alloys and semimetals, every crystal of over 24 atoms, and those with Pr, Nd or a noble gas. Eleven electron barriers with those metals, seven of them Cr's, were then 0.77 eV off, or 0.43 without Cr on BN, which was 2.2 eV too low. Three more were stopped unfinished.", "properties": {"electron barrier": {"bar": "missed, with an error in a change of substrate of 0.63 eV, against a bar of 0.40 and 1.31 for predicting no change", "least_change_taken_as_resolved": "0.65 eV"}, "hole barrier": {"bar": "missed, with an error in a change of substrate of 0.80 eV, against a bar of 0.40 and 1.71 for predicting no change", "least_change_taken_as_resolved": "0.8 eV"}}, "failed": {"a barrier's change between two metals on one substrate": "an error of 0.44 eV, against a bar of 0.40 and 0.38 for predicting no change", "work of separation": "an error in a change of 1.04 J/m², against a bar of 0.45 and 0.54 for predicting no change"}}, "known_limit": "Against measurements of liquid metals on crystals with a gap, this method's works of separation did worse than predicting no change. They are those of ideal, clean faces, and can be many times the measured ones, above all on diamond, SiC and nitrides. Where our DFT code holds a lanthanide's 4f shell in the core, it uses pslibrary's PAW files with an added f projector. That projector was set by agreement with VASP, so a repeat in VASP isn't wholly independent.", "warnings": ["The 4f electrons of Pr and Tb are held in the core, as for a trivalent atom, by pslibrary's PAW files with an added f projector that was set by agreement with VASP.", "Nothing tests how far the two crystals would react in time, or whether this interface could be grown. Other faces, endings or oxygen contents can give very different values."], "caution": "Some of these results are doubtful; see the notes after them.", "substrate": {"formula": "RbTbSe2", "space_group": "R-3m", "lattice_lengths_A": [4.215, 4.215, 23.7], "face": "(10-14)", "cells_in_the_ending": 1, "outer_planes_before_relaxing": "RbTbSe, Se at 0.4 Å", "on_the_relaxed_bare_face": "each element's outermost atom lies at a depth of 0.0 Å for Rb, 0.0 Å for Se and 0.5 Å for Tb", "hse06_gap_eV": 2.54, "r2scan_rvv10_gap_without_spin_orbit_coupling_eV": 2.22, "spin_orbit_coupling_included": true, "bare_ionisation_energy_eV": 4.85, "bare_electron_affinity_eV": 2.31}, "film": {"formula": "PrHg", "space_group": "Pm-3m", "lattice_lengths_A": [3.825, 3.825, 3.825], "face": "(110)", "cells_in_the_ending": 1, "outer_planes_before_relaxing": "PrHg, PrHg at 2.7 Å", "on_the_relaxed_bare_face": "each element's outermost atom lies at a depth of 0.0 Å for Pr and 0.3 Å for Hg", "note": "The lattice lengths are the unstrained crystal's, and the bare levels the strained film's.", "bare_work_function_eV": 3.23}, "fit": "6 cells of PrHg(110) on 3 of RbTbSe₂(10-14), with [1-12] along [20-2-1], in 117.3 Å² and 132 atoms; the film is strained by −1.0% and −4.6% in the plane and +3.1% along its normal", "values": {"electron_barrier_eV": 0.27, "hole_barrier_eV": 2.27, "work_of_separation_J_per_m2": 0.73, "shortest_distance_across_A": 3.06, "interface_dipole_eV": 0.64}, "standard_errors": {"electron_barrier_eV": 0.2, "hole_barrier_eV": 0.2, "interface_dipole_eV": 0.2}, "definitions": {"electron_barrier_eV": "The substrate's conduction edge less the Fermi level.", "hole_barrier_eV": "The Fermi level less the substrate's valence edge.", "work_of_separation_J_per_m2": "The energy to part the interface into two relaxed slabs, with the film still strained.", "shortest_distance_across_A": "The shortest distance between an atom of the substrate and one of the film.", "interface_dipole_eV": "How far joining raises the film's levels against the substrate's, from where a common vacuum level puts them.", "standard_errors": "Rough allowances for tied endings, a field in a slab, charge in r²SCAN's bands or a semimetal's gap on the k-mesh. They aren't statistical, and leave out the method's own error."}, "search": ["the learned potential PET-MAD, with D3's dispersion, relaxed 32 placings, and has a work of separation of 0.76 J/m² for this one", "RbTbSe₂ ends, before relaxing and in one cell of its face, in RbTbSe, Se at 0.4 Å", "PrHg ends, before relaxing and in one cell of its face, in PrHg, PrHg at 2.7 Å", "the potential has no spin, and was given Y in place of Tb and La in place of Pr"], "other_endings": [], "bonding": "shortest distance across 3.06 Å (Pr–Se, the film's atom first); contacts within 1.17 times their covalent radii and 0.7 Å of both atoms' shortest: Pr–Se 8.5 per nm² at 3.06–3.60 Å, Pr–Tb 3.4 per nm² at 3.40–3.91 Å, Pr–Rb 1.7 per nm² at 3.42–3.64 Å, Hg–Tb 1.7 per nm² at 3.45–3.48 Å, Hg–Rb 3.4 per nm² at 3.64–3.98 Å", "structure": {"cell_A": [[0.0, 9.279, 0.0], [-12.645, 0.0, 0.0], [0.0, 0.0, 44.8]], "symbols": "Se Rb Tb Se Se Rb Tb Se Se Rb Tb Se Se Rb Tb Se Se Rb Tb Se Se Rb Tb Se Se Rb Tb Se Se Rb Tb Se Se Rb Tb Se Se Rb Tb Se Se Rb Tb Se Se Rb Tb Se Se Rb Tb Se Se Rb Tb Se Se Rb Tb Se Se Rb Tb Se Se Rb Tb Se Se Rb Tb Se Pr Hg Pr Hg Pr Hg Pr Hg Pr Hg Pr Hg Pr Hg Pr Hg Pr Hg Pr Hg Pr Hg Pr Hg Pr Hg Pr Hg Pr Hg Pr Hg Pr Hg Pr Hg Pr Hg Pr Hg Pr Hg Pr Hg Pr Hg Pr Hg Pr Hg Pr Hg Pr Hg Pr Hg Pr Hg Pr Hg", "substrate_atoms": 72, "positions_from_the_learned_potential_A": [[-8.43, 2.42, 7.13], [-6.32, 8.93, 7.12], [-6.32, 4.23, 7.61], [-4.22, 6.23, 7.57], [-6.32, 4.3, 10.36], [-4.21, 1.59, 10.44], [-4.22, 6.3, 10.45], [-6.32, 8.23, 10.66], [-8.43, 6.2, 13.36], [-6.32, 3.53, 13.58], [-6.32, 8.17, 13.58], [-4.22, 0.87, 13.79], [-6.32, 8.12, 16.47], [-4.22, 5.45, 16.68], [-4.22, 0.81, 16.68], [-6.32, 2.78, 16.9], [-8.47, 0.75, 19.59], [-6.27, 7.37, 19.79], [-6.36, 2.69, 19.75], [-4.21, 4.65, 19.91], [-6.45, 2.63, 22.65], [-8.5, 9.06, 22.71], [-8.32, 4.75, 22.88], [-6.09, 6.54, 23.33], [-4.21, 2.42, 7.13], [-2.1, 8.93, 7.12], [-2.11, 4.23, 7.61], [-0.0, 6.23, 7.57], [-2.11, 4.3, 10.36], [-12.64, 1.59, 10.44], [-0.0, 6.3, 10.45], [-2.11, 8.23, 10.66], [-4.22, 6.2, 13.36], [-2.11, 3.53, 13.58], [-2.11, 8.17, 13.58], [-0.0, 0.87, 13.79], [-2.11, 8.12, 16.47], [0.0, 5.45, 16.68], [-0.0, 0.81, 16.68], [-2.11, 2.78, 16.9], [-4.22, 0.74, 19.6], [-2.1, 7.36, 19.84], [-2.09, 2.67, 19.72], [-0.01, 4.67, 20.05], [-2.11, 2.53, 22.63], [-4.23, 0.01, 22.92], [-4.22, 4.47, 22.65], [-2.2, 6.51, 23.24], [-12.64, 2.42, 7.13], [-10.53, 8.93, 7.12], [-10.54, 4.23, 7.61], [-8.43, 6.23, 7.57], [-10.54, 4.3, 10.36], [-8.43, 1.59, 10.44], [-8.43, 6.3, 10.45], [-10.54, 8.23, 10.66], [-12.65, 6.2, 13.36], [-10.54, 3.53, 13.58], [-10.54, 8.17, 13.58], [-8.43, 0.87, 13.79], [-10.54, 8.12, 16.47], [-8.43, 5.45, 16.68], [-8.43, 0.81, 16.68], [-10.54, 2.78, 16.9], [-12.6, 0.76, 19.57], [-10.58, 7.32, 19.77], [-10.51, 2.77, 19.8], [-8.42, 4.74, 20.01], [-10.39, 2.8, 22.93], [-12.44, 0.19, 22.73], [-0.14, 4.6, 22.91], [-10.72, 6.54, 23.3], [-12.64, 8.12, 37.68], [-11.59, 1.93, 37.23], [-10.54, 0.38, 34.48], [-1.06, 0.38, 34.97], [-12.64, 8.11, 31.76], [-11.59, 1.93, 31.76], [-10.6, 0.2, 28.95], [-1.08, 0.36, 28.47], [-0.16, 7.66, 25.61], [-11.68, 1.52, 26.26], [-6.32, 8.12, 37.68], [-5.26, 1.93, 37.23], [-4.22, 0.38, 34.48], [-7.38, 0.38, 34.97], [-6.32, 8.11, 31.76], [-5.27, 1.93, 31.76], [-4.22, 0.55, 29.05], [-7.44, 0.47, 28.78], [-6.36, 8.11, 26.1], [-5.24, 2.04, 26.26], [-2.1, 1.93, 37.68], [-1.05, 5.03, 37.23], [-12.65, 3.47, 34.48], [-3.16, 3.47, 34.97], [-2.11, 1.93, 31.76], [-1.05, 5.02, 31.76], [-12.53, 3.32, 29.05], [-3.06, 3.53, 28.54], [-2.14, 2.09, 25.67], [-0.95, 4.81, 26.43], [-8.42, 1.93, 37.68], [-7.37, 5.03, 37.23], [-6.32, 3.47, 34.48], [-9.49, 3.47, 34.97], [-8.43, 1.93, 31.76], [-7.38, 5.02, 31.76], [-6.22, 3.56, 28.92], [-9.37, 3.25, 28.65], [-8.43, 1.94, 25.63], [-7.35, 4.9, 26.17], [-4.21, 5.02, 37.68], [-3.16, 8.12, 37.23], [-2.11, 6.56, 34.48], [-5.27, 6.57, 34.97], [-4.21, 5.02, 31.76], [-3.16, 8.11, 31.76], [-2.05, 6.59, 29.02], [-5.22, 6.7, 28.88], [-4.07, 5.51, 25.92], [-3.15, 8.48, 26.42], [-10.53, 5.02, 37.68], [-9.48, 8.12, 37.23], [-8.43, 6.56, 34.48], [-11.59, 6.57, 34.97], [-10.54, 5.02, 31.76], [-9.48, 8.11, 31.76], [-8.44, 6.46, 28.92], [-11.58, 6.42, 28.48], [-10.5, 4.64, 25.85], [-9.57, 8.12, 26.26]], "relaxed_positions_A": [[-8.43, 2.42, 7.13], [-6.32, 8.93, 7.12], [-6.32, 4.23, 7.61], [-4.22, 6.23, 7.57], [-6.32, 4.3, 10.36], [-4.21, 1.59, 10.44], [-4.22, 6.3, 10.45], [-6.32, 8.23, 10.66], [-8.43, 6.2, 13.36], [-6.32, 3.53, 13.58], [-6.32, 8.17, 13.58], [-4.22, 0.87, 13.79], [-6.32, 8.12, 16.47], [-4.22, 5.45, 16.68], [-4.22, 0.81, 16.68], [-6.32, 2.78, 16.9], [-8.47, 0.74, 19.56], [-6.27, 7.36, 19.82], [-6.36, 2.68, 19.77], [-4.21, 4.63, 19.92], [-6.46, 2.6, 22.65], [-8.51, 9.07, 22.71], [-8.31, 4.75, 22.87], [-6.09, 6.52, 23.38], [-4.21, 2.42, 7.13], [-2.1, 8.93, 7.12], [-2.11, 4.23, 7.61], [-0.0, 6.23, 7.57], [-2.11, 4.3, 10.36], [-12.64, 1.59, 10.44], [-0.0, 6.3, 10.45], [-2.11, 8.23, 10.66], [-4.22, 6.2, 13.36], [-2.11, 3.53, 13.58], [-2.11, 8.17, 13.58], [0.0, 0.87, 13.79], [-2.11, 8.12, 16.47], [0.0, 5.45, 16.68], [0.0, 0.81, 16.68], [-2.11, 2.78, 16.9], [-4.21, 0.74, 19.58], [-2.11, 7.36, 19.87], [-2.09, 2.67, 19.76], [-0.02, 4.66, 20.06], [-2.1, 2.52, 22.67], [-4.24, 0.0, 22.91], [-4.24, 4.45, 22.67], [-2.23, 6.5, 23.23], [-12.64, 2.42, 7.13], [-10.53, 8.93, 7.12], [-10.54, 4.23, 7.61], [-8.43, 6.23, 7.57], [-10.54, 4.3, 10.36], [-8.43, 1.59, 10.44], [-8.43, 6.3, 10.45], [-10.54, 8.23, 10.66], [-12.65, 6.2, 13.36], [-10.54, 3.53, 13.58], [-10.54, 8.17, 13.58], [-8.43, 0.87, 13.79], [-10.54, 8.12, 16.47], [-8.43, 5.45, 16.68], [-8.43, 0.81, 16.68], [-10.54, 2.78, 16.9], [-12.6, 0.75, 19.56], [-10.59, 7.32, 19.8], [-10.51, 2.77, 19.84], [-8.42, 4.74, 20.0], [-10.39, 2.79, 22.9], [-12.44, 0.18, 22.74], [-0.14, 4.61, 22.94], [-10.72, 6.54, 23.34], [-12.62, 8.1, 37.51], [-11.57, 1.92, 37.06], [-10.52, 0.36, 34.31], [-1.04, 0.37, 34.81], [-12.63, 8.1, 31.59], [-11.57, 1.91, 31.59], [-10.61, 0.27, 28.85], [-1.09, 0.37, 28.4], [-0.19, 7.72, 25.67], [-11.63, 1.64, 26.23], [-6.3, 8.1, 37.51], [-5.25, 1.92, 37.06], [-4.2, 0.36, 34.31], [-7.36, 0.37, 34.81], [-6.31, 8.1, 31.59], [-5.25, 1.91, 31.59], [-4.24, 0.47, 28.91], [-7.47, 0.5, 28.6], [-6.4, 8.1, 26.07], [-5.21, 2.08, 26.17], [-2.08, 1.92, 37.51], [-1.03, 5.01, 37.06], [-12.63, 3.45, 34.31], [-3.15, 3.46, 34.81], [-2.09, 1.91, 31.59], [-1.04, 5.0, 31.59], [-12.55, 3.38, 28.94], [-3.06, 3.47, 28.5], [-2.1, 2.06, 25.7], [-0.9, 4.81, 26.33], [-8.41, 1.92, 37.51], [-7.35, 5.01, 37.06], [-6.31, 3.45, 34.31], [-9.47, 3.46, 34.81], [-8.41, 1.91, 31.59], [-7.36, 5.0, 31.59], [-6.21, 3.54, 28.82], [-9.35, 3.3, 28.56], [-8.39, 1.98, 25.62], [-7.31, 4.89, 26.16], [-4.19, 5.01, 37.51], [-3.14, 8.1, 37.06], [-2.09, 6.55, 34.31], [-5.25, 6.55, 34.81], [-4.2, 5.0, 31.59], [-3.14, 8.1, 31.59], [-2.09, 6.57, 28.88], [-5.25, 6.65, 28.78], [-4.0, 5.4, 25.93], [-3.21, 8.45, 26.3], [-10.52, 5.01, 37.51], [-9.46, 8.1, 37.06], [-8.41, 6.55, 34.31], [-11.58, 6.55, 34.81], [-10.52, 5.0, 31.59], [-9.47, 8.1, 31.59], [-8.44, 6.5, 28.82], [-11.61, 6.48, 28.49], [-10.47, 4.79, 25.89], [-9.59, 8.19, 26.24]], "largest_force_eV_per_A": 0.065}, "notes_on_the_results": {"warnings": ["The Fermi level has reached r²SCAN's own conduction band, whose carriers hold it back, so the barriers are less sure. The edges are read just behind the relaxed atoms.", "In the joined cell, through much of the slab of PrHg, some distances between neighbours have changed by about 0.4 Å beyond any strain, so it may no longer have the structure that is named."]}, "run_times": ["structure search with the learned potential PET-MAD and D3 (132 atoms): 159 s on 16 vCPUs (AMD EPYC).", "r²SCAN+rVV10 potentials and edges of a bulk crystal in our DFT code (4 atoms): 6 s on 16 vCPUs (AMD EPYC).", "HSE06 band edges of a bulk crystal in our DFT code (4 atoms): 34 s on 16 vCPUs (AMD EPYC).", "r²SCAN+rVV10 relaxation of a slab in our DFT code, 3 runs (60 to 132 atoms): 53 to 669 s each on 16 vCPUs (Intel Xeon).", "r²SCAN+rVV10 single point of a slab in our DFT code (132 atoms): 344 s on 60 vCPUs (AMD EPYC).", "r²SCAN+rVV10 single point of a slab in our DFT code, 2 runs (60 to 72 atoms): 43 to 148 s each on 16 vCPUs (Intel Xeon)."]}